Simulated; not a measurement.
{"material": "Fd-3m Si(111) on R-3c IrF₃(0001)", "family": "junctions of semiconductors and insulators", "design": {"substrate": "IrF3", "film": "Si", "fit": 1}, "method": "One abrupt interface between two stoichiometric slabs in vacuum, at 0 K, with the film strained to the substrate. Indices are on the axes of each space group's standard setting. Each crystal was relaxed beforehand in r²SCAN+rVV10 in VASP. The learned potential PET-MAD ranked its faces and endings, and with D3 chose the arrangement, and but for magnetic metals and some other magnets set the film's thinning and inner displacements and each slab's far face, which DFT holds as they are. r²SCAN+rVV10 in our DFT code (PAW, 480 eV, dipole correction) relaxed up to 6 Å on each side of the interface, and the same atoms of each slab alone, for up to three pairs of endings. The values are those of the pair with the highest work of separation less the cost of its two cuts, which is the potential's less what the bare slabs gain in DFT. That pair's bare substrate is then looked up in a table, made once beforehand, of the slabs that this library's calculations relaxed for the same cut of that face. The lowest in the same cell and on the same k-mesh is taken, unless one on another mesh, or in a smaller cell that tiles this one, is clearly lower. Any with more paired anions is passed over. The table's slab is run as it stands, in this cell and on this k-mesh, and here it's 0.28 J/m² lower than the search's own. So the work of separation, the substrate's bare levels and the dipole are that slab's. The bare film is the search's own, and may not be its lowest. The field that carries the joined cell's band edges to the interface is still fitted with the search's own slab. Band edges are those of the unstrained bulk crystals in HSE06, plus any spin–orbit shift, lined up by the atoms' potentials in each slab's middle, and followed to the interface along any field there. The spin–orbit shifts of IrF₃ are from r²SCAN in VASP. A bare slab's levels follow its field only until a band edge reaches the Fermi level, but the dipole follows it all the way, as the joined cell's levels do.", "check_against_measurements": {"summary": "The valence offsets were compared with published measurements on 103 pairs, whatever face was measured, and the conduction offsets on 40, many of them derived from measured gaps. They were 0.91 and 0.93 eV off (root mean square). Half of the valence offsets were within 0.38 eV, but 19 missed by over 1 eV, and the worst by 3.9 eV. Sorted afterwards, those with a face that is said to be made neutral by a partly filled plane, or with a warning of a field, did no better than predicting no change, and those with a gap of over 6 eV were about 1.2 eV off. The work and the dipole are unchecked. About a fifth of the library was added after this comparison: most of its magnets, ordered alloys and semimetals, every crystal of over 24 atoms, and those with Pr, Nd or a noble gas.", "properties": {"valence offset": {"bar": "missed, with a mean error in a change of 0.92 eV, against a bar of 0.35 and 1.76 for predicting no change", "least_change_taken_as_resolved": "0.95 eV"}, "conduction offset": {"bar": "missed, with a mean error in a change of 0.70 eV, against a bar of 0.35 and 1.42 for predicting no change", "least_change_taken_as_resolved": "0.95 eV"}}}, "known_limit": "Our DFT code often warns that a k-mesh, which is shifted off Γ, lacks the crystal's symmetry. For 107 bulk crystals with that warning, the HSE06 gaps were within 0.1 eV of VASP's. Its effect on the slabs is untested.", "warnings": ["Nothing tests how far the two crystals would react in time, or whether this interface could be grown. Other faces, endings or oxygen contents can give very different values."], "caution": "Some of these results are doubtful; see the notes after them.", "substrate": {"formula": "IrF3", "space_group": "R-3c", "lattice_lengths_A": [4.888, 4.888, 13.604], "face": "(0001)", "cells_in_the_ending": 2, "outer_planes_before_relaxing": "Ir, F₆ at 1.1 Å, Ir₂ at 2.3 Å", "on_the_relaxed_bare_face": "each element's outermost atom lies at a depth of 0.0 Å for F and 1.2 Å for Ir", "hse06_gap_eV": 3.23, "r2scan_rvv10_gap_without_spin_orbit_coupling_eV": 1.74, "spin_orbit_coupling_included": true, "bare_ionisation_energy_eV": 8.05, "bare_electron_affinity_eV": 4.82}, "film": {"formula": "Si", "space_group": "Fd-3m", "lattice_lengths_A": [5.431, 5.431, 5.431], "face": "(111)", "cells_in_the_ending": 1, "outer_planes_before_relaxing": "Si, Si at 0.8 Å", "note": "The lattice lengths are the unstrained crystal's, and the bare levels the strained film's.", "hse06_gap_eV": 1.12, "r2scan_rvv10_gap_without_spin_orbit_coupling_eV": 0.72, "spin_orbit_coupling_included": false, "bare_ionisation_energy_eV": 5.22, "bare_electron_affinity_eV": 4.11}, "fit": "7 cells of Si(111) on 4 of IrF₃(0001), with [12-3] along [2-1-10], in 82.8 Å² and 247 atoms; the film is strained by −3.8% and −3.8% in the plane and +2.1% along its normal", "values": {"valence_offset_eV": 1.65, "conduction_offset_eV": -0.47, "work_of_separation_J_per_m2": 3.76, "shortest_distance_across_A": 1.66, "interface_dipole_eV": -1.22, "alignment": "straddling (type I), with the lower conduction edge in Si and the higher valence edge in Si"}, "standard_errors": {"valence_offset_eV": 0.07, "conduction_offset_eV": 0.07, "interface_dipole_eV": 0.07}, "definitions": {"valence_offset_eV": "The film's valence edge less the substrate's.", "conduction_offset_eV": "The film's conduction edge less the substrate's.", "work_of_separation_J_per_m2": "The energy to part the interface into two relaxed slabs, with the film still strained.", "shortest_distance_across_A": "The shortest distance between an atom of the substrate and one of the film.", "interface_dipole_eV": "How far joining raises the film's levels against the substrate's, from where a common vacuum level puts them.", "standard_errors": "Rough allowances for tied endings, a field in a slab, charge in r²SCAN's bands or a semimetal's gap on the k-mesh. They aren't statistical, and leave out the method's own error."}, "search": ["the learned potential PET-MAD, with D3's dispersion, relaxed 64 placings of 2 pairs of endings, and has a work of separation of 3.82 J/m² for this one, against its own bare slabs", "IrF₃(0001) is made neutral by a partly filled outer plane, and ends, before relaxing and in 2 cells of its face, in Ir, F₆ at 1.1 Å, Ir₂ at 2.3 Å", "Si ends, before relaxing and in one cell of its face, in Si, Si at 0.8 Å", "the far face of Si, away from the interface, is capped with hydrogen, which the count of atoms includes"], "other_endings": ["with IrF₃ ending in F, Ir at 1.1 Å, F₅ at 2.3 Å, the search's own cells rank 0.57 J/m² behind in the same DFT, and that pair was taken no further"], "bonding": "shortest distance across 1.66 Å (Si–F, the film's atom first); contacts within 1.17 times their covalent radii and 0.7 Å of both atoms' shortest: Si–F 12.1 per nm² at 1.66–1.80 Å, Si–Ir 13.3 per nm² at 2.25–2.50 Å", "structure": {"cell_A": [[4.888, 8.467, 0.0], [-9.776, 0.0, 0.0], [0.0, 0.0, 57.6]], "symbols": "Ir F F F F F F Ir Ir F F F F F F Ir Ir F F F F F F Ir Ir F F F F F F Ir Ir F F F F F F Ir Ir F F F F F F Ir Ir F F F F F F Ir Ir F F F F F F Ir Ir F F F F F F Ir Ir F F F F F F Ir Ir F F F F F F Ir Ir F F F F F F Ir Ir F F F F F F Ir Ir F F F F F F Ir Ir F F F F F F Ir Ir F F F F F F Ir Si Si Si Si Si Si Si Si Si Si Si Si Si Si Si Si H Si Si Si Si Si Si Si Si Si Si Si Si Si Si Si Si H Si Si Si Si Si Si Si Si Si Si Si Si Si Si Si Si H Si Si Si Si Si Si Si Si Si Si Si Si Si Si Si Si H Si Si Si Si Si Si Si Si Si Si Si Si Si Si Si Si H Si Si Si Si Si Si Si Si Si Si Si Si Si Si Si Si H Si Si Si Si Si Si Si Si Si Si Si Si Si Si Si Si H", "substrate_atoms": 128, "positions_from_the_learned_potential_A": [[-0.13, 4.93, 7.42], [-3.91, 1.35, 7.78], [-3.37, 3.82, 7.54], [-1.0, 3.09, 7.18], [-1.85, 5.85, 7.26], [3.09, 8.4, 7.59], [-4.17, 6.73, 7.6], [0.24, 2.78, 8.73], [-2.51, 7.05, 8.7], [-0.73, 4.16, 10.03], [-0.78, 1.48, 9.86], [-3.2, 2.68, 10.07], [1.69, 8.41, 9.99], [-3.28, 5.57, 9.91], [-0.83, 7.1, 9.83], [-2.42, 4.21, 11.11], [-0.0, 0.01, 11.06], [-1.65, 8.42, 12.24], [-1.58, 2.82, 12.24], [-4.1, 1.45, 12.24], [-4.1, 4.19, 12.24], [-4.02, 7.06, 12.24], [-1.65, 5.69, 12.24], [-2.44, 1.41, 13.37], [-0.0, 5.64, 13.37], [-3.23, 2.87, 14.5], [-3.31, 0.0, 14.5], [-0.79, 1.37, 14.5], [-0.79, 7.1, 14.5], [-0.87, 4.23, 14.5], [-3.23, 5.6, 14.5], [-0.0, 2.82, 15.64], [-2.44, 7.06, 15.64], [-4.1, 7.01, 16.77], [-4.02, 1.41, 16.77], [-1.65, 0.04, 16.77], [-1.65, 2.78, 16.77], [-1.58, 5.64, 16.77], [-4.1, 4.28, 16.77], [-0.0, 0.0, 17.9], [-2.44, 4.23, 17.9], [-0.81, 1.45, 19.05], [-0.88, 7.1, 19.11], [-3.23, 8.44, 19.05], [-3.24, 5.66, 19.08], [-3.26, 2.79, 19.07], [-0.81, 4.21, 19.07], [-2.43, 1.38, 20.25], [-0.04, 5.66, 20.23], [-1.68, 5.73, 21.43], [-1.63, 0.02, 21.52], [-4.1, 7.15, 21.29], [-4.02, 1.28, 21.47], [-4.06, 4.13, 21.24], [-1.65, 2.8, 21.47], [-2.56, 7.12, 22.55], [0.12, 2.75, 22.5], [1.49, 8.2, 24.12], [-3.35, 5.51, 23.36], [-1.17, 7.1, 24.13], [-0.39, 4.05, 24.03], [-0.54, 1.3, 23.85], [-3.2, 2.53, 23.78], [-3.34, 5.19, 25.53], [-5.02, 4.93, 7.42], [-8.8, 1.35, 7.78], [1.52, 3.82, 7.54], [-5.89, 3.09, 7.18], [3.04, 5.85, 7.26], [-1.79, 8.4, 7.59], [0.72, 6.73, 7.6], [-4.64, 2.78, 8.73], [2.38, 7.05, 8.7], [-5.62, 4.16, 10.03], [-5.67, 1.48, 9.86], [-8.08, 2.68, 10.07], [-3.2, 8.41, 9.99], [1.61, 5.57, 9.91], [4.06, 7.1, 9.83], [-7.31, 4.21, 11.11], [-4.89, 0.01, 11.06], [3.23, 8.42, 12.24], [-6.47, 2.82, 12.24], [0.79, 1.45, 12.24], [0.79, 4.19, 12.24], [0.87, 7.06, 12.24], [3.23, 5.69, 12.24], [-7.33, 1.41, 13.37], [-4.89, 5.64, 13.37], [1.65, 2.87, 14.5], [-8.2, 0.0, 14.5], [-5.68, 1.37, 14.5], [4.1, 7.1, 14.5], [-5.75, 4.23, 14.5], [1.65, 5.6, 14.5], [-4.89, 2.82, 15.64], [2.44, 7.06, 15.64], [0.79, 7.01, 16.77], [-8.91, 1.41, 16.77], [-6.54, 0.04, 16.77], [-6.54, 2.78, 16.77], [-6.47, 5.64, 16.77], [0.79, 4.28, 16.77], [-4.89, 0.0, 17.9], [2.44, 4.23, 17.9], [-5.64, 1.45, 19.09], [4.03, 7.09, 19.08], [1.64, 8.42, 19.07], [1.59, 5.67, 19.04], [1.59, 2.78, 18.98], [-5.69, 4.21, 19.05], [-7.31, 1.43, 20.19], [-4.91, 5.65, 20.2], [3.14, 5.71, 21.28], [-6.54, 0.17, 21.56], [0.76, 7.11, 21.41], [0.74, 1.39, 21.22], [0.83, 4.16, 21.29], [-6.46, 2.91, 21.28], [2.36, 6.99, 22.58], [-4.88, 2.8, 22.47], [-8.38, 0.02, 23.94], [1.4, 5.6, 23.62], [3.98, 6.91, 23.91], [-5.78, 4.29, 23.4], [-5.67, 1.48, 23.93], [-8.0, 2.65, 23.49], [-6.87, 4.1, 25.5], [-0.61, 2.86, 48.93], [-2.0, 1.25, 48.1], [-2.0, 1.25, 45.76], [0.1, 0.84, 44.91], [0.1, 0.84, 42.57], [-0.6, 2.86, 41.72], [-0.6, 2.86, 39.37], [-2.0, 1.25, 38.51], [-1.99, 1.25, 36.17], [0.1, 0.85, 35.31], [0.1, 0.84, 32.97], [-0.6, 2.86, 32.11], [-0.59, 2.83, 29.77], [-1.97, 1.27, 28.81], [-1.72, 1.24, 26.43], [0.37, 0.75, 25.25], [-0.6, 2.86, 50.42], [-4.1, 1.65, 48.93], [-5.49, 0.04, 48.1], [-5.49, 0.04, 45.76], [1.5, 8.1, 44.91], [1.5, 8.1, 42.57], [-4.09, 1.65, 41.72], [-4.09, 1.65, 39.37], [-5.49, 0.04, 38.51], [-5.49, 0.04, 36.17], [1.5, 8.1, 35.31], [1.5, 8.1, 32.97], [-4.09, 1.65, 32.11], [-4.04, 1.64, 29.76], [-5.48, 0.04, 28.99], [-5.36, 0.1, 26.68], [1.62, 8.1, 25.8], [-4.1, 1.66, 50.42], [3.58, 7.7, 48.93], [2.19, 6.09, 48.1], [2.19, 6.09, 45.76], [-5.49, 5.68, 44.91], [-5.49, 5.68, 42.57], [3.59, 7.7, 41.72], [3.59, 7.7, 39.37], [2.19, 6.09, 38.51], [2.2, 6.09, 36.17], [-5.49, 5.68, 35.31], [-5.49, 5.68, 32.97], [3.59, 7.7, 32.11], [3.6, 7.73, 29.75], [2.23, 6.08, 28.93], [2.15, 6.03, 26.61], [-5.54, 6.02, 25.34], [3.59, 7.7, 50.42], [-7.59, 0.44, 48.93], [-4.1, 7.3, 48.1], [-4.09, 7.3, 45.76], [-2.0, 6.89, 44.91], [-1.99, 6.89, 42.57], [-7.58, 0.44, 41.72], [-7.58, 0.44, 39.37], [-4.09, 7.3, 38.51], [-4.09, 7.3, 36.17], [-2.0, 6.89, 35.31], [-1.99, 6.89, 32.97], [-7.58, 0.44, 32.11], [-7.59, 0.45, 29.76], [-4.09, 7.3, 28.91], [-4.01, 7.34, 26.57], [-1.74, 6.92, 25.76], [-7.59, 0.45, 50.42], [0.09, 6.49, 48.93], [-1.3, 4.88, 48.1], [-1.3, 4.88, 45.76], [0.8, 4.47, 44.91], [0.8, 4.47, 42.57], [0.1, 6.49, 41.72], [0.1, 6.49, 39.37], [-1.3, 4.88, 38.51], [-1.3, 4.88, 36.17], [0.8, 4.47, 35.31], [0.8, 4.47, 32.97], [0.1, 6.49, 32.11], [0.13, 6.49, 29.79], [-1.26, 4.88, 29.0], [-1.28, 4.85, 26.7], [0.58, 4.4, 25.44], [0.09, 6.49, 50.42], [-6.89, 4.07, 48.93], [-8.29, 2.46, 48.1], [-8.28, 2.46, 45.76], [-6.19, 2.05, 44.91], [-6.18, 2.05, 42.57], [-6.88, 4.07, 41.72], [-6.88, 4.07, 39.37], [-8.28, 2.46, 38.51], [-8.28, 2.46, 36.17], [-6.18, 2.05, 35.31], [-6.18, 2.05, 32.97], [-6.88, 4.07, 32.11], [-6.91, 4.04, 29.76], [-8.29, 2.43, 28.83], [-8.29, 2.39, 26.44], [-6.0, 1.96, 25.54], [-6.89, 4.07, 50.42], [-3.4, 5.28, 48.93], [-4.8, 3.67, 48.1], [-4.79, 3.67, 45.76], [-2.69, 3.26, 44.91], [-2.69, 3.26, 42.57], [-3.39, 5.28, 41.72], [-3.39, 5.28, 39.37], [-4.79, 3.67, 38.51], [-4.79, 3.67, 36.17], [-2.69, 3.26, 35.31], [-2.69, 3.26, 32.97], [-3.39, 5.28, 32.11], [-3.39, 5.28, 29.77], [-4.79, 3.65, 28.97], [-4.8, 3.75, 26.67], [-2.92, 2.95, 25.41], [-3.4, 5.28, 50.42]], "relaxed_positions_A": [[-0.13, 4.93, 7.42], [-3.91, 1.35, 7.78], [-3.37, 3.82, 7.54], [-1.0, 3.09, 7.18], [-1.85, 5.85, 7.26], [3.09, 8.4, 7.59], [-4.17, 6.73, 7.6], [0.24, 2.78, 8.73], [-2.51, 7.05, 8.7], [-0.73, 4.16, 10.03], [-0.78, 1.48, 9.86], [-3.2, 2.68, 10.07], [1.69, 8.41, 9.99], [-3.28, 5.57, 9.91], [-0.83, 7.1, 9.83], [-2.42, 4.21, 11.11], [-0.0, 0.01, 11.06], [-1.65, 8.42, 12.24], [-1.58, 2.82, 12.24], [-4.1, 1.45, 12.24], [-4.1, 4.19, 12.24], [-4.02, 7.06, 12.24], [-1.65, 5.69, 12.24], [-2.44, 1.41, 13.37], [0.0, 5.64, 13.37], [-3.23, 2.87, 14.5], [-3.31, 0.0, 14.5], [-0.79, 1.37, 14.5], [-0.79, 7.1, 14.5], [-0.87, 4.23, 14.5], [-3.23, 5.6, 14.5], [0.0, 2.82, 15.64], [-2.44, 7.06, 15.64], [-4.1, 7.01, 16.77], [-4.02, 1.41, 16.77], [-1.65, 0.04, 16.77], [-1.65, 2.78, 16.77], [-1.58, 5.64, 16.77], [-4.1, 4.28, 16.77], [0.0, 0.0, 17.9], [-2.44, 4.23, 17.9], [-0.84, 1.43, 19.04], [-0.85, 7.06, 19.07], [-3.23, 8.43, 19.05], [-3.24, 5.69, 19.02], [-3.25, 2.76, 19.03], [-0.78, 4.14, 19.03], [-2.43, 1.37, 20.27], [-0.04, 5.6, 20.16], [-1.74, 5.63, 21.2], [-1.63, -0.02, 21.5], [-4.03, 7.09, 21.29], [-3.96, 1.32, 21.6], [-3.95, 4.16, 21.08], [-1.65, 2.74, 21.52], [-2.39, 7.05, 22.43], [0.14, 2.62, 22.52], [1.5, 8.34, 24.26], [-2.96, 5.4, 23.34], [-0.98, 7.15, 23.95], [-0.45, 3.9, 23.99], [-0.33, 1.2, 24.11], [-2.87, 2.86, 24.17], [-3.52, 5.69, 25.52], [-5.02, 4.93, 7.42], [-8.8, 1.35, 7.78], [1.52, 3.82, 7.54], [-5.89, 3.09, 7.18], [3.04, 5.85, 7.26], [-1.79, 8.4, 7.59], [0.72, 6.73, 7.6], [-4.64, 2.78, 8.73], [2.38, 7.05, 8.7], [-5.62, 4.16, 10.03], [-5.67, 1.48, 9.86], [-8.08, 2.68, 10.07], [-3.2, 8.41, 9.99], [1.61, 5.57, 9.91], [4.06, 7.1, 9.83], [-7.31, 4.21, 11.11], [-4.89, 0.01, 11.06], [3.23, 8.42, 12.24], [-6.47, 2.82, 12.24], [0.79, 1.45, 12.24], [0.79, 4.19, 12.24], [0.87, 7.06, 12.24], [3.23, 5.69, 12.24], [-7.33, 1.41, 13.37], [-4.89, 5.64, 13.37], [1.65, 2.87, 14.5], [-8.2, 0.0, 14.5], [-5.68, 1.37, 14.5], [4.1, 7.1, 14.5], [-5.75, 4.23, 14.5], [1.65, 5.6, 14.5], [-4.89, 2.82, 15.64], [2.44, 7.06, 15.64], [0.79, 7.01, 16.77], [-8.91, 1.41, 16.77], [-6.54, 0.04, 16.77], [-6.54, 2.78, 16.77], [-6.47, 5.64, 16.77], [0.79, 4.28, 16.77], [-4.89, 0.0, 17.9], [2.44, 4.23, 17.9], [-5.61, 1.46, 19.08], [3.99, 7.11, 19.07], [1.65, 8.43, 19.07], [1.61, 5.66, 19.03], [1.59, 2.77, 18.98], [-5.66, 4.23, 19.0], [-7.3, 1.43, 20.17], [-4.9, 5.67, 20.14], [3.1, 5.77, 21.14], [-6.47, 0.16, 21.48], [0.64, 7.11, 21.31], [0.78, 1.28, 21.21], [0.76, 4.06, 21.27], [-6.44, 2.89, 21.22], [2.22, 7.05, 22.52], [-4.72, 2.97, 22.46], [-7.77, -0.08, 23.97], [0.91, 5.74, 23.57], [3.86, 7.02, 23.76], [-5.47, 4.77, 23.08], [-5.5, 1.78, 24.04], [-7.93, 2.57, 23.41], [-7.14, 4.39, 25.86], [-0.62, 3.09, 49.02], [-2.02, 1.48, 48.19], [-2.01, 1.48, 45.85], [0.08, 1.08, 45.0], [0.08, 1.08, 42.66], [-0.62, 3.09, 41.81], [-0.62, 3.09, 39.46], [-2.01, 1.48, 38.6], [-2.01, 1.48, 36.26], [0.08, 1.08, 35.4], [0.08, 1.08, 33.06], [-0.62, 3.09, 32.2], [-0.61, 3.13, 29.84], [-2.01, 1.48, 29.09], [-2.13, 1.54, 26.77], [-0.07, 1.06, 25.81], [-0.62, 3.1, 50.51], [-4.11, 1.88, 49.02], [-5.51, 0.27, 48.19], [-5.5, 0.27, 45.85], [1.48, 8.33, 45.0], [1.48, 8.33, 42.66], [-4.11, 1.88, 41.81], [-4.11, 1.88, 39.46], [-5.5, 0.27, 38.6], [-5.5, 0.27, 36.26], [1.48, 8.33, 35.4], [1.48, 8.33, 33.06], [-4.11, 1.88, 32.2], [-4.14, 1.86, 29.86], [-5.56, 0.26, 29.0], [-5.64, 0.33, 26.64], [1.44, 8.28, 25.95], [-4.11, 1.89, 50.51], [3.57, 7.93, 49.02], [2.17, 6.32, 48.19], [2.18, 6.32, 45.85], [-5.5, 5.91, 45.0], [-5.5, 5.92, 42.66], [3.57, 7.93, 41.81], [3.57, 7.93, 39.46], [2.18, 6.32, 38.6], [2.18, 6.32, 36.26], [-5.5, 5.92, 35.4], [-5.5, 5.92, 33.06], [3.57, 7.93, 32.2], [3.6, 7.93, 29.92], [2.2, 6.36, 29.07], [2.7, 6.52, 26.81], [-5.62, 5.52, 24.57], [3.57, 7.94, 50.51], [-7.61, 0.68, 49.02], [-4.11, 7.53, 48.19], [-4.11, 7.53, 45.85], [-2.01, 7.12, 45.0], [-2.01, 7.12, 42.66], [-7.6, 0.67, 41.81], [-7.6, 0.67, 39.46], [-4.11, 7.53, 38.6], [-4.11, 7.53, 36.26], [-2.01, 7.13, 35.4], [-2.01, 7.12, 33.06], [-7.6, 0.67, 32.2], [-7.64, 0.63, 29.87], [-4.15, 7.51, 28.96], [-4.75, 7.31, 26.68], [-2.07, 7.46, 25.29], [-7.6, 0.68, 50.51], [0.08, 6.72, 49.02], [-1.32, 5.11, 48.19], [-1.31, 5.11, 45.85], [0.78, 4.7, 45.0], [0.78, 4.71, 42.66], [0.08, 6.72, 41.81], [0.08, 6.72, 39.46], [-1.31, 5.11, 38.6], [-1.31, 5.11, 36.26], [0.78, 4.71, 35.4], [0.78, 4.71, 33.06], [0.08, 6.72, 32.2], [0.07, 6.71, 29.83], [-1.26, 5.11, 28.84], [-1.23, 5.24, 26.44], [0.61, 4.82, 25.0], [0.08, 6.73, 50.51], [-6.91, 4.3, 49.02], [-8.3, 2.69, 48.19], [-8.3, 2.69, 45.85], [-6.2, 2.29, 45.0], [-6.2, 2.29, 42.66], [-6.9, 4.3, 41.81], [-6.9, 4.3, 39.46], [-8.3, 2.69, 38.6], [-8.3, 2.69, 36.26], [-6.2, 2.29, 35.4], [-6.2, 2.29, 33.06], [-6.9, 4.3, 32.2], [-6.91, 4.29, 29.84], [-8.3, 2.63, 29.0], [-8.34, 2.58, 26.66], [-6.03, 2.35, 25.58], [-6.91, 4.31, 50.51], [-3.42, 5.51, 49.02], [-4.81, 3.9, 48.19], [-4.81, 3.9, 45.85], [-2.71, 3.5, 45.0], [-2.71, 3.5, 42.66], [-3.41, 5.51, 41.81], [-3.41, 5.51, 39.46], [-4.81, 3.9, 38.6], [-4.8, 3.9, 36.26], [-2.71, 3.5, 35.4], [-2.71, 3.5, 33.06], [-3.41, 5.51, 32.2], [-3.34, 5.52, 29.82], [-4.77, 3.9, 29.06], [-4.87, 4.08, 26.74], [-2.75, 3.46, 25.72], [-3.42, 5.52, 50.51]], "largest_force_eV_per_A": 0.07}, "notes_on_the_results": {"warnings": ["The slab of IrF₃ carries a field, by which its levels are put 0.43 eV lower at the interface than in its middle. The values are less sure for that.", "Alone, the slab of IrF₃ has states deep in its gap, as a face that isn't fully reconstructed does. Its bare levels, the dipole and the work may therefore be far from a real surface's, and so may the line-up where the crystals hardly bond.", "Alone, the slab of Si has states deep in its gap, as a face that isn't fully reconstructed does. Its bare levels, the dipole and the work may therefore be far from a real surface's, and so may the line-up where the crystals hardly bond.", "The joined cell has next to no gap in r²SCAN, so the offsets depend on how the states there are filled.", "The joined cell has rearranged, moving an atom of Ir in IrF₃ by 2.0 Å and an atom of Si in Si by 1.3 Å, and another search could end elsewhere.", "The crystals have begun to react or mix, and the values include that. These atoms have lost at least half of their shortest bonds to their own crystal, and are bonded to the other: 4 F of IrF₃ (from Ir to Si) and 2 Ir of IrF₃ (from F to Si).", "Alone, the slab of IrF₃ has rearranged, moving an atom of F by 1.8 Å. Its bare levels are that slab's, and the work is measured against it.", "Alone, the slab of Si has rearranged, moving an atom of Si by 1.4 Å. Its bare levels are that slab's, and the work is measured against it.", "The method joins the film to the table's slab again only where under 0.5 J/m² of work is left, so this joined cell is the search's own, and may not be the lowest. A lower one would have a higher work, and could have another line-up and dipole.", "The comparison with measurements had each search's own bare slabs and joined cell, so it doesn't test a work that is found this way."]}, "run_times": ["structure search with the learned potential PET-MAD and D3 (247 atoms): 1,530 s on 16 vCPUs (AMD EPYC).", "r²SCAN+rVV10 potentials and edges of a bulk crystal in our DFT code, 2 runs (2 to 8 atoms): 5 s each on 16 vCPUs (AMD EPYC, Intel Xeon).", "HSE06 band edges of a bulk crystal in our DFT code, 2 runs (2 to 8 atoms): 6 to 9 s each on 16 vCPUs (AMD EPYC, Intel Xeon).", "r²SCAN+rVV10 relaxation of a slab in our DFT code, 5 runs (119 to 247 atoms): 202 to 2,576 s each on 16 vCPUs (AMD EPYC).", "r²SCAN+rVV10 single point of a slab in our DFT code, 2 runs (247 atoms): 280 to 332 s each on 60 vCPUs (Intel Xeon).", "r²SCAN+rVV10 single point of a slab in our DFT code, 3 runs (119 to 128 atoms): 74 to 191 s each on 16 vCPUs (AMD EPYC).", "r²SCAN+rVV10 single point of the table's slab in our DFT code (128 atoms): 113 s on 16 vCPUs (Intel Xeon).", "HSE06 band edges of IrF₃, at listed points and over the zone, in our DFT code (8 atoms): 14 s on 16 vCPUs (Intel Xeon).", "HSE06 band edges of Si, at listed points and over the zone, in our DFT code (2 atoms): 7 s on 16 vCPUs (AMD EPYC)."]}